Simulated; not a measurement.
{"series": "Ordered monolayers: R = undecyl; R–SH → RS* + ½ H₂", "what_changes": "the face", "about": "These values are gathered from the members' own records, and the series may have further members that aren't given here. A pair of members is compared in the methods that have both. The methods disagree on it if two put it in opposite orders, each by more than any stated margin, and it's otherwise too close to tell if one is within that margin. Signs are counted likewise. A percentage is null where the mean size is within the margin. Agreement between methods doesn't show that they're right.", "quantities": [{"quantity": "the energy of the equation, per molecule, in eV", "members": [{"member": "bare Ag(111)", "note": "At 4.63 molecules per nm².", "rev-vdW-DF2": -1.56, "r²SCAN+rVV10": -1.73, "optB88-vdW": -1.95, "BEEF-vdW": -0.98}, {"member": "bare Al(111)", "note": "At 4.84 molecules per nm². This slab is thin: in single points with six more planes, three layers bound 0.05 to 0.14 eV (3 to 4%) more weakly, and their changes of work function were up to 0.1 eV (8%) more negative.", "rev-vdW-DF2": -1.99, "r²SCAN+rVV10": -1.91, "optB88-vdW": -2.42, "BEEF-vdW": -1.55}, {"member": "bare Au(111)", "note": "At 4.58 molecules per nm².", "rev-vdW-DF2": -1.43, "r²SCAN+rVV10": -1.51, "optB88-vdW": -1.78, "BEEF-vdW": -0.79}, {"member": "bare Co(0001)", "note": "At 4.76 molecules per nm².", "rev-vdW-DF2": -2.57, "r²SCAN+rVV10": -2.56, "optB88-vdW": -2.87, "BEEF-vdW": -1.85}, {"member": "bare Cu(100)", "note": "At 4.51 molecules per nm².", "rev-vdW-DF2": -2.27, "r²SCAN+rVV10": -2.55, "optB88-vdW": -2.57, "BEEF-vdW": -1.74}, {"member": "bare Cu(111)", "note": "At 4.55 molecules per nm².", "rev-vdW-DF2": -1.97, "r²SCAN+rVV10": -2.17, "optB88-vdW": -2.33, "BEEF-vdW": -1.42}, {"member": "bare Ir(111)", "note": "At 4.49 molecules per nm². ", "rev-vdW-DF2": -2.59, "r²SCAN+rVV10": -2.75, "optB88-vdW": -2.87, "BEEF-vdW": -2.0}, {"member": "bare Mo(110)", "note": "At 4.77 molecules per nm².", "rev-vdW-DF2": -3.28, "r²SCAN+rVV10": -3.49, "optB88-vdW": -3.57, "BEEF-vdW": -2.82}, {"member": "bare Ni(111)", "note": "At 4.81 molecules per nm².", "rev-vdW-DF2": -2.51, "r²SCAN+rVV10": -2.65, "optB88-vdW": -2.84, "BEEF-vdW": -1.85}, {"member": "bare NiAl(110)", "note": "At 4.33 molecules per nm².", "rev-vdW-DF2": -2.0, "r²SCAN+rVV10": -2.06, "optB88-vdW": -2.35, "BEEF-vdW": -1.39}, {"member": "bare Pt(111)", "note": "At 5.00 molecules per nm².", "rev-vdW-DF2": -2.26, "r²SCAN+rVV10": -2.43, "optB88-vdW": -2.55, "BEEF-vdW": -1.53}, {"member": "bare Rh(111)", "note": "At 4.60 molecules per nm².", "rev-vdW-DF2": -2.83, "r²SCAN+rVV10": -3.03, "optB88-vdW": -3.14, "BEEF-vdW": -2.18}, {"member": "bare Ru(0001)", "note": "At 4.54 molecules per nm².", "rev-vdW-DF2": -3.0, "r²SCAN+rVV10": -3.21, "optB88-vdW": -3.25, "BEEF-vdW": -2.35}, {"member": "bare RuAl(110)", "note": "At 5.32 molecules per nm².", "rev-vdW-DF2": -2.84, "r²SCAN+rVV10": -2.95, "optB88-vdW": -3.16, "BEEF-vdW": -2.2}, {"member": "bare Ta(110)", "note": "At 4.35 molecules per nm².", "rev-vdW-DF2": -3.61, "r²SCAN+rVV10": -3.89, "optB88-vdW": -3.87, "BEEF-vdW": -3.22}, {"member": "bare TiN(100)", "note": "At 4.48 molecules per nm².", "rev-vdW-DF2": -2.05, "r²SCAN+rVV10": -2.22, "optB88-vdW": -2.51, "BEEF-vdW": -1.54}, {"member": "bare W(110)", "note": "At 4.72 molecules per nm².", "rev-vdW-DF2": -3.25, "r²SCAN+rVV10": -3.43, "optB88-vdW": -3.53, "BEEF-vdW": -2.79}], "agreement": {"margin": 0.1, "r²SCAN+rVV10 against rev-vdW-DF2": {"on_each_member's_sign": {"agree": 17, "disagree": 0}, "on_each_pair's_order": {"agree": 122, "disagree": 0, "too_close_to_tell": 14}, "mean_difference": -0.149, "mean_absolute_difference_as_percent_of_the_mean_size": 6.5, "mean_absolute_difference_in_changes_between_members_as_percent_of_their_mean_size": 14.4}, "optB88-vdW against rev-vdW-DF2": {"on_each_member's_sign": {"agree": 17, "disagree": 0}, "on_each_pair's_order": {"agree": 121, "disagree": 0, "too_close_to_tell": 15}, "mean_difference": -0.326, "mean_absolute_difference_as_percent_of_the_mean_size": 13.2, "mean_absolute_difference_in_changes_between_members_as_percent_of_their_mean_size": 9.1}, "BEEF-vdW against rev-vdW-DF2": {"on_each_member's_sign": {"agree": 17, "disagree": 0}, "on_each_pair's_order": {"agree": 122, "disagree": 0, "too_close_to_tell": 14}, "mean_difference": 0.577, "mean_absolute_difference_as_percent_of_the_mean_size": 23.4, "mean_absolute_difference_in_changes_between_members_as_percent_of_their_mean_size": 16.2}}}, {"quantity": "the change of work function, in eV"}]}